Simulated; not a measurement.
{"material": "Pnma NiGe(101) on F-43m SiC(110)", "family": "metals on semiconductors and insulators", "design": {"substrate": "SiC", "film": "NiGe", "fit": 1}, "method": "One abrupt interface between two stoichiometric slabs in vacuum, at 0 K, with the film strained to the substrate. Indices are on the axes of each space group's standard setting. Each crystal was relaxed beforehand in r²SCAN+rVV10 in VASP. The learned potential PET-MAD ranked its faces and endings, and with D3 chose the arrangement, and but for magnetic metals and some other magnets set the film's thinning and inner displacements and each slab's far face, which DFT holds as they are. r²SCAN+rVV10 in our DFT code (PAW, 480 eV, dipole correction) relaxed up to 6 Å on each side of the interface, and the same atoms of each slab alone, for up to three pairs of endings. The values are those of the pair with the highest work of separation less the cost of its two cuts, which is the potential's less what the bare slabs gain in DFT. Band edges are those of the unstrained bulk crystals in HSE06, plus any spin–orbit shift from r²SCAN in VASP, lined up by the atoms' potentials in each slab's middle, and followed to the interface along any field there.", "check_against_measurements": {"summary": "The barriers were compared with published measurements on 249 pairs, whatever face was measured and with a pair's two barriers related by its measured gap, and were 0.45 eV off for electrons and 0.53 for holes (root mean square), with the largest misses on wide gaps. Their differences between two substrates under one metal beat predicting none, though for electrons only narrowly without the gaps of over 5 eV, but those between two metals on one substrate didn't: they were 0.44 eV off against 0.38, though 70% of those measured at 0.2 eV or more had the right sign. The works were compared with those of 62 pairs, mostly from liquid drops on ceramics or glass and then raised by 28% (the median by which the solid metals' calculated surface energies exceed their liquids' measured surface tensions), and were 0.76 J/m² too high on average, most of all on nitrides, SiC and diamond, and their differences were worse than predicting none (1.04 against 0.54 J/m²). The dipole is unchecked. Where two metals' barriers were calculated to differ by 0.65 eV or more, the measured difference was typically a third of that, so a ranking of metals is the calculation's, and may not hold in real contacts. The 25 electron barriers that were calculated at 0.6 eV or less, with 1.5 eV or more for holes, were 0.5 eV too low on average. About a fifth of the library was added after this comparison: most of its magnets, ordered alloys and semimetals, every crystal of over 24 atoms, and those with Pr, Nd or a noble gas. Eleven electron barriers with those metals, seven of them Cr's, were then 0.77 eV off, or 0.43 without Cr on BN, which was 2.2 eV too low. Three more were stopped unfinished.", "properties": {"electron barrier": {"bar": "missed, with an error in a change of substrate of 0.63 eV, against a bar of 0.40 and 1.31 for predicting no change", "least_change_taken_as_resolved": "0.65 eV"}, "hole barrier": {"bar": "missed, with an error in a change of substrate of 0.80 eV, against a bar of 0.40 and 1.71 for predicting no change", "least_change_taken_as_resolved": "0.8 eV"}}, "failed": {"a barrier's change between two metals on one substrate": "an error of 0.44 eV, against a bar of 0.40 and 0.38 for predicting no change", "work of separation": "an error in a change of 1.04 J/m², against a bar of 0.45 and 0.54 for predicting no change"}}, "known_limit": "Against measurements of liquid metals on crystals with a gap, this method's works of separation did worse than predicting no change. They are those of ideal, clean faces, and can be many times the measured ones, above all on diamond, SiC and nitrides. Our DFT code often warns that a k-mesh, which is shifted off Γ, lacks the crystal's symmetry. For 107 bulk crystals with that warning, the HSE06 gaps were within 0.1 eV of VASP's. Its effect on the slabs is untested.", "warnings": ["Nothing tests whether the two crystals would react, or whether this interface could be grown. Other faces, endings or oxygen contents can give very different values."], "caution": "Some of these results are doubtful; see the notes after them.", "substrate": {"formula": "SiC", "space_group": "F-43m", "lattice_lengths_A": [4.35, 4.35, 4.35], "face": "(110)", "cells_in_the_ending": 1, "outer_planes_before_relaxing": "SiC, SiC at 1.5 Å", "hse06_gap_eV": 2.22, "r2scan_rvv10_gap_without_spin_orbit_coupling_eV": 1.68, "spin_orbit_coupling_included": false, "bare_ionisation_energy_eV": 6.72, "bare_electron_affinity_eV": 4.5}, "film": {"formula": "NiGe", "space_group": "Pnma", "lattice_lengths_A": [5.315, 3.426, 5.777], "face": "(101)", "cells_in_the_ending": 1, "outer_planes_before_relaxing": "Ni₂Ge, Ge at 0.8 Å, Ge at 1.6 Å, Ni₂Ge at 2.4 Å", "note": "The lattice lengths are the unstrained crystal's, and the bare levels the strained film's.", "bare_work_function_eV": 4.74}, "fit": "3 cells of NiGe(101) on 6 of SiC(110), with [1-1-1] along [001], in 80.3 Å² and 216 atoms; the film is strained by +1.8% and −2.2% in the plane and +0.5% along its normal", "values": {"electron_barrier_eV": 0.56, "hole_barrier_eV": 1.66, "work_of_separation_J_per_m2": 2.71, "shortest_distance_across_A": 1.95, "interface_dipole_eV": -0.32}, "standard_errors": {"work_of_separation_J_per_m2": 0.06, "electron_barrier_eV": 0.1, "hole_barrier_eV": 0.1, "interface_dipole_eV": 0.02, "shortest_distance_across_A": 0.01}, "definitions": {"electron_barrier_eV": "The substrate's conduction edge less the Fermi level.", "hole_barrier_eV": "The Fermi level less the substrate's valence edge.", "work_of_separation_J_per_m2": "The energy to part the interface into two relaxed slabs, with the film still strained.", "shortest_distance_across_A": "The shortest distance between an atom of the substrate and one of the film.", "interface_dipole_eV": "How far joining raises the film's levels against the substrate's, from where a common vacuum level puts them.", "standard_errors": "Rough allowances for tied endings, a field in a slab, charge in r²SCAN's bands or a semimetal's gap on the k-mesh. They aren't statistical, and leave out the method's own error."}, "search": ["the learned potential PET-MAD, with D3's dispersion, relaxed 32 placings of 2 pairs of endings, and has a work of separation of 2.78 J/m² for this one", "SiC ends, before relaxing and in one cell of its face, in SiC, SiC at 1.5 Å", "NiGe ends, before relaxing and in one cell of its face, in Ni₂Ge, Ge at 0.8 Å, Ge at 1.6 Å, Ni₂Ge at 2.4 Å"], "other_endings": ["in the same DFT with NiGe ending in Ge, Ni₂Ge at 0.8 Å, Ni₂Ge at 2.3 Å, which ranks 0.01 J/m² behind: electron barrier 0.77 eV, hole barrier 1.46 eV, dipole −0.27 eV and work of separation 2.59 J/m² (its joined cell's furthest atom, of Ni, moved 1.45 Å; less sure, for states deep in a bare slab's gap and a rearranged joined cell)", "another pair of endings ties with the first, in this ranking or in the potential's alone, so its values could have come first"], "bonding": "shortest distance across 1.95 Å (Ni–C, the film's atom first); contacts within 1.17 times their covalent radii and 0.7 Å of both atoms' shortest: Ni–C 7.5 per nm² at 1.95–2.21 Å, Ge–C 2.5 per nm² at 2.12–2.23 Å, Ni–Si 7.5 per nm² at 2.26–2.63 Å, Ge–Si 5.0 per nm² at 2.48–2.59 Å", "structure": {"cell_A": [[0.0, 8.701, 0.0], [-9.228, -4.35, 0.0], [0.0, 0.0, 43.2]], "symbols": "Si C Si C Si C Si C Si C Si C Si C Si C Si C Si C Si C Si C Si C Si C Si C Si C Si C Si C Si C Si C Si C Si C Si C Si C Si C Si C Si C Si C Si C Si C Si C Si C Si C Si C Si C Si C Si C Si C Si C Si C Si C Si C Si C Si C Si C Si C Si C Si C Si C Si C Si C Si C Si C Si C Si C Si C Si C Si C Si C Si C Si C Si C Si C Si C Si C Si C Si C Si C Si C Si C Si C Si C Ni Ni Ge Ge Ge Ge Ni Ni Ni Ni Ge Ge Ge Ge Ni Ni Ni Ni Ge Ge Ge Ge Ni Ni Ni Ni Ge Ge Ge Ge Ni Ni Ni Ni Ge Ge Ge Ge Ni Ni Ni Ni Ge Ge Ge Ge Ni Ni Ni Ni Ge Ge Ge Ge Ni Ni Ni Ni Ge Ge Ge Ge Ni Ni Ni Ni Ge Ge Ge Ge Ni Ni", "substrate_atoms": 144, "positions_from_the_learned_potential_A": [[-4.62, 1.95, 7.42], [-6.15, 1.13, 7.19], [-6.15, 0.0, 8.66], [-4.62, 3.29, 8.69], [-4.62, 2.17, 10.26], [-6.15, 1.08, 10.24], [-6.15, 0.0, 11.78], [-4.62, 3.27, 11.78], [-4.61, 2.18, 13.32], [-6.15, 1.09, 13.32], [-6.15, -0.0, 14.86], [-4.61, 3.26, 14.86], [-4.61, 2.18, 16.39], [-6.15, 1.09, 16.39], [-6.15, -0.0, 17.93], [-4.61, 3.26, 17.93], [-4.61, 2.18, 19.47], [-6.15, 1.09, 19.47], [-6.15, 0.0, 21.0], [-4.61, 3.27, 21.0], [-4.6, 2.2, 22.57], [-6.14, 1.13, 22.55], [-6.18, -0.08, 23.98], [-4.58, 3.38, 24.02], [-4.62, 6.3, 7.42], [-6.15, 5.48, 7.19], [-6.15, 4.35, 8.66], [-4.62, -1.06, 8.69], [-4.62, 6.52, 10.26], [-6.15, 5.43, 10.24], [-6.15, 4.35, 11.78], [-4.62, -1.08, 11.78], [-4.61, 6.53, 13.32], [-6.15, 5.44, 13.32], [-6.15, 4.35, 14.86], [-4.61, -1.09, 14.86], [-4.61, -2.18, 16.39], [-6.15, 5.44, 16.39], [-6.15, 4.35, 17.93], [-4.61, -1.09, 17.93], [-4.61, 6.52, 19.46], [-6.15, 5.44, 19.47], [-6.16, 4.35, 21.0], [-4.61, -1.09, 20.99], [-4.61, 6.51, 22.52], [-6.17, 5.47, 22.52], [-6.1, 4.38, 24.0], [-4.64, -1.07, 23.96], [-1.54, 1.95, 7.42], [-3.08, 1.13, 7.19], [-3.08, 0.0, 8.66], [-1.54, 3.29, 8.69], [-1.54, 2.17, 10.26], [-3.08, 1.08, 10.24], [-3.08, 0.0, 11.78], [-1.54, 3.27, 11.78], [-1.54, 2.18, 13.32], [-3.08, 1.09, 13.32], [-3.08, -0.0, 14.86], [-1.54, 3.26, 14.86], [-1.54, 2.18, 16.39], [-3.08, 1.09, 16.39], [-3.08, -0.0, 17.93], [-1.54, 3.26, 17.93], [-1.54, 2.18, 19.46], [-3.08, 1.09, 19.46], [-3.08, -0.0, 20.98], [-1.53, 3.26, 21.01], [-1.54, 2.16, 22.55], [-3.08, 1.1, 22.52], [-3.1, -0.09, 23.95], [-1.53, 3.17, 24.09], [-1.54, 6.3, 7.42], [-3.08, 5.48, 7.19], [-3.08, 4.35, 8.66], [-1.54, 7.64, 8.69], [-1.54, 6.52, 10.26], [-3.08, 5.43, 10.24], [-3.08, 4.35, 11.78], [-1.54, 7.62, 11.78], [-1.54, 6.53, 13.32], [-3.08, 5.44, 13.32], [-3.08, 4.35, 14.86], [-1.54, 7.61, 14.86], [-1.54, 6.53, 16.39], [-3.08, 5.44, 16.39], [-3.08, 4.35, 17.93], [-1.54, 7.61, 17.93], [-1.54, 6.52, 19.46], [-3.08, 5.44, 19.46], [-3.07, 4.34, 20.99], [-1.54, 7.62, 21.0], [-1.55, 6.51, 22.53], [-3.06, 5.45, 22.52], [-2.99, 4.33, 24.04], [-1.56, 7.56, 24.08], [-7.69, -2.4, 7.42], [-0.0, 1.13, 7.19], [-0.0, 0.0, 8.66], [-7.69, -1.06, 8.69], [-7.69, -2.18, 10.26], [-0.0, 1.08, 10.24], [-0.0, 0.0, 11.78], [-7.69, -1.08, 11.78], [-7.69, -2.18, 13.32], [0.0, 1.09, 13.32], [-9.23, 4.35, 14.86], [-7.69, -1.09, 14.86], [-7.69, -2.18, 16.39], [-9.23, -3.26, 16.39], [-9.23, -4.35, 17.93], [-7.69, -1.09, 17.93], [-7.69, -2.17, 19.47], [-9.22, -3.26, 19.46], [-9.23, 4.34, 20.98], [-7.69, -1.08, 21.02], [-7.7, -2.17, 22.57], [-9.23, -3.27, 22.52], [-9.21, 4.25, 23.92], [-7.72, -1.03, 24.0], [-7.69, 1.95, 7.42], [-0.0, 5.48, 7.19], [-0.0, 4.35, 8.66], [-7.69, 3.29, 8.69], [-7.69, 2.17, 10.26], [-0.0, 5.43, 10.24], [-0.0, 4.35, 11.78], [-7.69, 3.27, 11.78], [-7.69, 2.18, 13.32], [0.0, 5.44, 13.32], [-9.23, -0.0, 14.86], [-7.69, 3.26, 14.86], [-7.69, 2.18, 16.39], [-9.23, 1.09, 16.39], [-9.23, -0.0, 17.93], [-7.69, 3.26, 17.93], [-7.69, 2.17, 19.46], [-0.0, 5.44, 19.47], [-9.23, -0.0, 21.0], [-7.69, 3.26, 21.01], [-7.69, 2.17, 22.55], [-0.01, 5.45, 22.54], [-0.05, 4.27, 24.0], [-7.61, 3.27, 24.07], [-1.46, 2.1, 35.87], [-7.61, 0.65, 35.83], [-2.3, -0.04, 36.01], [-0.6, 4.24, 35.41], [-9.03, -2.75, 34.37], [-1.11, 7.38, 33.74], [-1.98, 0.89, 33.58], [-8.15, -0.59, 33.58], [-2.89, -1.15, 32.11], [-9.06, -2.64, 32.05], [-0.69, 3.96, 31.99], [-1.99, 1.02, 31.29], [-1.22, 7.04, 30.47], [-8.68, -1.7, 29.75], [-0.32, 4.91, 29.64], [-0.3, 0.5, 29.63], [-1.17, 2.97, 28.13], [-1.25, 7.18, 28.17], [-2.1, 0.84, 28.11], [-0.33, 5.11, 27.21], [-8.73, -2.06, 26.42], [-1.01, -0.43, 26.13], [-1.74, 1.93, 25.75], [-7.79, -0.0, 25.75], [-4.53, 3.55, 35.87], [-1.46, 6.45, 35.83], [-5.38, 1.41, 36.01], [-3.68, 5.69, 35.41], [-2.88, 3.05, 34.37], [-4.19, 0.13, 33.74], [-5.05, 2.34, 33.58], [-2.0, 5.21, 33.58], [-5.96, 0.3, 32.11], [-2.91, 3.16, 32.05], [-3.77, 5.41, 31.99], [-5.07, 2.47, 31.29], [-4.31, -0.2, 30.49], [-2.54, 4.12, 29.77], [-3.39, 6.35, 29.75], [-3.44, 1.99, 29.68], [-4.4, 4.38, 28.18], [-4.3, -0.05, 28.19], [-5.22, 2.19, 28.1], [-3.41, 6.51, 27.46], [-2.67, 4.03, 26.58], [-3.85, 0.95, 26.07], [-4.73, 3.05, 25.95], [-1.92, 6.15, 25.64], [-7.61, 5.0, 35.87], [-4.54, -0.8, 35.83], [-8.46, 2.86, 36.01], [-6.75, -1.56, 35.41], [-5.96, 4.5, 34.37], [-7.26, 1.58, 33.74], [-8.13, 3.79, 33.58], [-5.08, -2.04, 33.58], [-9.04, 1.76, 32.11], [-5.98, 4.61, 32.05], [-6.84, -1.84, 31.99], [-8.14, 3.92, 31.29], [-7.41, 1.25, 30.44], [-5.62, 5.58, 29.84], [-6.48, -0.89, 29.75], [-6.51, 3.43, 29.67], [-7.31, -3.05, 28.14], [-7.41, 1.29, 28.09], [-8.21, 3.52, 28.02], [-6.43, -0.86, 27.46], [-5.72, 5.34, 26.34], [-6.88, 2.11, 25.69], [-7.96, 4.49, 25.78], [-4.74, -1.2, 25.89]], "relaxed_positions_A": [[-4.62, 1.95, 7.42], [-6.15, 1.13, 7.19], [-6.15, 0.0, 8.66], [-4.62, 3.29, 8.69], [-4.62, 2.17, 10.26], [-6.15, 1.08, 10.24], [-6.15, 0.0, 11.78], [-4.62, 3.27, 11.78], [-4.61, 2.18, 13.32], [-6.15, 1.09, 13.32], [-6.15, 0.0, 14.86], [-4.61, 3.26, 14.86], [-4.61, 2.18, 16.39], [-6.15, 1.09, 16.39], [-6.15, 0.0, 17.93], [-4.61, 3.26, 17.93], [-4.62, 2.18, 19.48], [-6.15, 1.09, 19.48], [-6.15, 0.01, 21.02], [-4.62, 3.27, 21.01], [-4.6, 2.22, 22.59], [-6.15, 1.14, 22.57], [-6.18, -0.06, 24.0], [-4.57, 3.41, 24.03], [-4.62, 6.3, 7.42], [-6.15, 5.48, 7.19], [-6.15, 4.35, 8.66], [-4.62, -1.06, 8.69], [-4.62, 6.52, 10.26], [-6.15, 5.43, 10.24], [-6.15, 4.35, 11.78], [-4.62, -1.08, 11.78], [-4.61, 6.53, 13.32], [-6.15, 5.44, 13.32], [-6.15, 4.35, 14.86], [-4.61, -1.09, 14.86], [-4.61, -2.18, 16.39], [-6.15, 5.44, 16.39], [-6.15, 4.35, 17.93], [-4.61, -1.09, 17.93], [-4.62, 6.53, 19.47], [-6.15, 5.44, 19.47], [-6.15, 4.35, 21.01], [-4.61, -1.09, 21.0], [-4.61, 6.52, 22.54], [-6.17, 5.48, 22.53], [-6.1, 4.39, 24.02], [-4.62, -1.03, 23.97], [-1.54, 1.95, 7.42], [-3.08, 1.13, 7.19], [-3.08, 0.0, 8.66], [-1.54, 3.29, 8.69], [-1.54, 2.17, 10.26], [-3.08, 1.08, 10.24], [-3.08, 0.0, 11.78], [-1.54, 3.27, 11.78], [-1.54, 2.18, 13.32], [-3.08, 1.09, 13.32], [-3.08, 0.0, 14.86], [-1.54, 3.26, 14.86], [-1.54, 2.18, 16.39], [-3.08, 1.09, 16.39], [-3.08, 0.0, 17.93], [-1.54, 3.26, 17.93], [-1.54, 2.18, 19.47], [-3.08, 1.09, 19.47], [-3.08, 0.0, 21.0], [-1.53, 3.26, 21.01], [-1.54, 2.16, 22.55], [-3.08, 1.11, 22.53], [-3.08, -0.06, 23.99], [-1.53, 3.17, 24.1], [-1.54, 6.3, 7.42], [-3.08, 5.48, 7.19], [-3.08, 4.35, 8.66], [-1.54, 7.64, 8.69], [-1.54, 6.52, 10.26], [-3.08, 5.43, 10.24], [-3.08, 4.35, 11.78], [-1.54, 7.62, 11.78], [-1.54, 6.53, 13.32], [-3.08, 5.44, 13.32], [-3.08, 4.35, 14.86], [-1.54, 7.61, 14.86], [-1.54, 6.53, 16.39], [-3.08, 5.44, 16.39], [-3.08, 4.35, 17.93], [-1.54, 7.61, 17.93], [-1.54, 6.52, 19.47], [-3.08, 5.44, 19.47], [-3.08, 4.35, 21.0], [-1.54, 7.62, 21.0], [-1.54, 6.5, 22.53], [-3.06, 5.45, 22.52], [-2.98, 4.35, 24.07], [-1.56, 7.56, 24.08], [-7.69, -2.4, 7.42], [-0.0, 1.13, 7.19], [-0.0, 0.0, 8.66], [-7.69, -1.06, 8.69], [-7.69, -2.18, 10.26], [-0.0, 1.08, 10.24], [-0.0, 0.0, 11.78], [-7.69, -1.08, 11.78], [-7.69, -2.18, 13.32], [0.0, 1.09, 13.32], [-9.23, 4.35, 14.86], [-7.69, -1.09, 14.86], [-7.69, -2.18, 16.39], [-9.23, -3.26, 16.39], [-9.23, -4.35, 17.93], [-7.69, -1.09, 17.93], [-7.69, -2.17, 19.48], [-9.23, -3.26, 19.46], [-9.23, 4.34, 20.98], [-7.69, -1.08, 21.03], [-7.7, -2.17, 22.59], [-9.23, -3.27, 22.51], [-9.23, 4.27, 23.92], [-7.73, -1.03, 24.03], [-7.69, 1.95, 7.42], [-0.0, 5.48, 7.19], [-0.0, 4.35, 8.66], [-7.69, 3.29, 8.69], [-7.69, 2.17, 10.26], [-0.0, 5.43, 10.24], [-0.0, 4.35, 11.78], [-7.69, 3.27, 11.78], [-7.69, 2.18, 13.32], [0.0, 5.44, 13.32], [-9.23, 0.0, 14.86], [-7.69, 3.26, 14.86], [-7.69, 2.18, 16.39], [-9.23, 1.09, 16.39], [-9.23, 0.0, 17.93], [-7.69, 3.26, 17.93], [-7.69, 2.17, 19.47], [0.0, 5.44, 19.47], [-9.23, -0.0, 21.01], [-7.69, 3.26, 21.02], [-7.69, 2.17, 22.56], [-0.01, 5.46, 22.55], [-0.06, 4.28, 24.02], [-7.63, 3.3, 24.07], [-1.45, 2.09, 35.91], [-7.61, 0.64, 35.86], [-2.3, -0.05, 36.05], [-0.6, 4.23, 35.44], [-9.03, -2.76, 34.41], [-1.11, 7.36, 33.78], [-1.98, 0.87, 33.62], [-8.15, -0.61, 33.62], [-2.88, -1.16, 32.15], [-9.06, -2.65, 32.09], [-0.69, 3.95, 32.03], [-1.99, 1.01, 31.33], [-1.22, 7.04, 30.52], [-8.66, -1.71, 29.78], [-0.33, 4.9, 29.64], [-0.26, 0.48, 29.64], [-1.16, 2.9, 28.15], [-1.24, 7.12, 28.21], [-2.09, 0.78, 28.15], [-0.33, 5.02, 27.23], [-8.7, -2.07, 26.44], [-1.02, -0.51, 26.15], [-1.66, 1.84, 25.7], [-7.79, 0.01, 25.77], [-4.53, 3.54, 35.91], [-1.46, 6.44, 35.86], [-5.38, 1.4, 36.05], [-3.68, 5.68, 35.44], [-2.88, 3.04, 34.41], [-4.19, 0.11, 33.78], [-5.05, 2.32, 33.62], [-2.0, 5.19, 33.62], [-5.96, 0.29, 32.15], [-2.9, 3.15, 32.09], [-3.76, 5.4, 32.03], [-5.07, 2.46, 31.33], [-4.31, -0.22, 30.53], [-2.54, 4.08, 29.78], [-3.36, 6.32, 29.75], [-3.44, 1.96, 29.71], [-4.45, 4.39, 28.19], [-4.31, -0.07, 28.22], [-5.24, 2.18, 28.13], [-3.41, 6.47, 27.44], [-2.69, 3.91, 26.6], [-3.83, 0.98, 26.12], [-4.78, 3.05, 25.98], [-1.88, 6.05, 25.66], [-7.61, 4.99, 35.91], [-4.54, -0.81, 35.86], [-8.45, 2.85, 36.05], [-6.75, -1.57, 35.44], [-5.96, 4.49, 34.41], [-7.26, 1.56, 33.78], [-8.13, 3.77, 33.62], [-5.08, -2.06, 33.62], [-9.04, 1.74, 32.15], [-5.98, 4.6, 32.09], [-6.84, -1.85, 32.03], [-8.14, 3.91, 31.33], [-7.41, 1.24, 30.5], [-5.6, 5.58, 29.89], [-6.46, -0.89, 29.77], [-6.5, 3.43, 29.7], [-7.28, -3.07, 28.18], [-7.43, 1.26, 28.18], [-8.19, 3.49, 28.02], [-6.44, -0.86, 27.47], [-5.74, 5.34, 26.34], [-6.94, 2.15, 25.72], [-7.99, 4.45, 25.8], [-4.75, -1.19, 25.9]], "largest_force_eV_per_A": 0.027}, "notes_on_the_results": {"warnings": ["Alone, the slab of SiC has states deep in its gap, as a face that isn't fully reconstructed does. Its bare levels, the dipole and the work may therefore be far from a real surface's."]}, "run_times": ["structure search with the learned potential PET-MAD and D3 (216 atoms): 440 s on 16 vCPUs (Intel Xeon).", "r²SCAN+rVV10 potentials and edges of a bulk crystal in our DFT code (2 atoms): 6 s on 16 vCPUs (Intel Xeon).", "HSE06 band edges of a bulk crystal in our DFT code (2 atoms): 8 s on 16 vCPUs (Intel Xeon).", "r²SCAN+rVV10 relaxation of a slab in our DFT code, 5 runs (72 to 216 atoms): 74 to 920 s each on 16 vCPUs (AMD EPYC, Intel Xeon).", "r²SCAN+rVV10 single point of a slab in our DFT code, 5 runs (72 to 216 atoms): 77 to 680 s each on 16 vCPUs (AMD EPYC, Intel Xeon)."]}